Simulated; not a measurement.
{"series": "Reactions with GeH3 in the gas: abstraction, at a precursor's I", "what_changes": "the precursor, which may be a fragment of one or the product of its earlier exchanges, and may never have been made", "about": "These values are gathered from the members' own records, and the series may have further members that aren't given here. A pair of members is compared in the methods that have both. The methods disagree on it if two put it in opposite orders, each by more than any stated margin, and it's otherwise too close to tell if one is within that margin. Signs are counted likewise. A percentage is null where the mean size is within the margin. Agreement between methods doesn't show that they're right.", "quantities": [{"quantity": "the reaction's enthalpy at 298 K, in kJ/mol", "methods_and_checks": ["Single points in def2-TZVPD in PySCF, on ωB97X-D3(BJ) structures (or in a few cases ωB97X-V's) that the learned potential OrbMol-v2 proposed, with harmonic thermal terms. Each is one reaction of free molecules in the gas, which was listed by rule, and the pair may react faster in another way. Against measurements on small molecules, ωB97M-V missed three of our five marks. Its reaction enthalpies are off by 7 kJ/mol on average (8%) in 27 cases with no transition metal, which passed, and by 20 (24%) in 14 with one, which missed. Its 16 rates of abstraction are off threefold on average, which passed. Its 12 other rates are off twentyfold, and their changes between like cases by 106%, which missed. The worst are its only two of transition metals: Ti(NMe2)4 with NH3 is ten million times too slow, for no known reason, and Fe(CO)4 with H2, which changes spin, 20,000 times too fast. Its 20 activation energies are off by 7 kJ/mol (42%), which missed. In that order CCSD(T), which lacks that Ti case, is off by 6%, 16%, elevenfold, eightfold and 21%. Four more cases have no calculated rate. Nearly all the rates are of silanes and germanes, and none is of Mo, W, Ru, Rh or Ir, nor of an exchange between centres, a silylation, an addition to an oxo or a transfer of O."], "members": [{"member": "HfI4 + GeH3 → HfI3 + GeH3I", "note": "Its own record has doubts.", "ωB97M-V": 61.1, "PW6B95-D3(BJ)": 69.5, "PBE0-D3(BJ)": 66.1, "r²SCAN-D4": 69.4}, {"member": "SiH2I2 + GeH3 → SiH2I + GeH3I", "ωB97M-V": 23.9, "PW6B95-D3(BJ)": 14.8, "PBE0-D3(BJ)": 14.0, "r²SCAN-D4": 13.2}, {"member": "TaI5 + GeH3 → TaI4 + GeH3I", "note": "Its own record has doubts.", "ωB97M-V": -124.1, "PW6B95-D3(BJ)": -97.7, "PBE0-D3(BJ)": -102.7, "r²SCAN-D4": -96.5}, {"member": "TiI4 + GeH3 → TiI3 + GeH3I", "note": "Its own record has doubts.", "ωB97M-V": -86.0, "PBE0-D3(BJ)": -57.4, "r²SCAN-D4": -22.6}], "agreement": {"margin": 4.0, "all methods": {"on_each_member's_sign": {"agree": 4, "disagree": 0}, "on_each_pair's_order": {"agree": 6, "disagree": 0}}, "PBE0-D3(BJ) against ωB97M-V": {"on_each_member's_sign": {"agree": 4, "disagree": 0}, "on_each_pair's_order": {"agree": 6, "disagree": 0}, "mean_difference": 11.3, "mean_absolute_difference_as_percent_of_the_mean_size": 22.0, "mean_absolute_difference_in_changes_between_members_as_percent_of_their_mean_size": 19.8}, "r²SCAN-D4 against ωB97M-V": {"on_each_member's_sign": {"agree": 4, "disagree": 0}, "on_each_pair's_order": {"agree": 6, "disagree": 0}, "mean_difference": 22.1, "mean_absolute_difference_as_percent_of_the_mean_size": 37.3, "mean_absolute_difference_in_changes_between_members_as_percent_of_their_mean_size": 36.3}, "PW6B95-D3(BJ) against ωB97M-V": {"on_each_member's_sign": {"agree": 3, "disagree": 0}, "on_each_pair's_order": {"agree": 3, "disagree": 0}, "mean_difference": 8.57, "mean_absolute_difference_as_percent_of_the_mean_size": 21.0, "mean_absolute_difference_in_changes_between_members_as_percent_of_their_mean_size": 19.2}}}, {"quantity": "the enthalpy of the fastest path's highest saddle over the free reactants at 298 K, in kJ/mol", "methods_and_checks": ["Single points in def2-TZVPD in PySCF, on ωB97X-D3(BJ) structures (or in a few cases ωB97X-V's) that the learned potential OrbMol-v2 proposed, with harmonic thermal terms. Each is one reaction of free molecules in the gas, which was listed by rule, and the pair may react faster in another way. Against measurements on small molecules, ωB97M-V missed three of our five marks. Its reaction enthalpies are off by 7 kJ/mol on average (8%) in 27 cases with no transition metal, which passed, and by 20 (24%) in 14 with one, which missed. Its 16 rates of abstraction are off threefold on average, which passed. Its 12 other rates are off twentyfold, and their changes between like cases by 106%, which missed. The worst are its only two of transition metals: Ti(NMe2)4 with NH3 is ten million times too slow, for no known reason, and Fe(CO)4 with H2, which changes spin, 20,000 times too fast. Its 20 activation energies are off by 7 kJ/mol (42%), which missed. In that order CCSD(T), which lacks that Ti case, is off by 6%, 16%, elevenfold, eightfold and 21%. Four more cases have no calculated rate. Nearly all the rates are of silanes and germanes, and none is of Mo, W, Ru, Rh or Ir, nor of an exchange between centres, a silylation, an addition to an oxo or a transfer of O."], "members": [{"member": "HfI4 + GeH3 → HfI3 + GeH3I", "note": "Its own record has doubts.", "ωB97M-V": 35.5, "PW6B95-D3(BJ)": 35.1, "PBE0-D3(BJ)": 37.7, "r²SCAN-D4": 54.9}, {"member": "SiH2I2 + GeH3 → SiH2I + GeH3I", "ωB97M-V": 30.9, "PW6B95-D3(BJ)": 10.0, "PBE0-D3(BJ)": 5.7, "r²SCAN-D4": 4.6}], "agreement": {"margin": 4.0, "all methods": {"on_each_member's_sign": {"agree": 2, "disagree": 0}, "on_each_pair's_order": {"agree": 1, "disagree": 0}}, "PW6B95-D3(BJ) against ωB97M-V": {"on_each_member's_sign": {"agree": 2, "disagree": 0}, "on_each_pair's_order": {"agree": 1, "disagree": 0}, "mean_difference": -10.6, "mean_absolute_difference_as_percent_of_the_mean_size": 32.1, "mean_absolute_difference_in_changes_between_members_as_percent_of_their_mean_size": 445.7}, "PBE0-D3(BJ) against ωB97M-V": {"on_each_member's_sign": {"agree": 2, "disagree": 0}, "on_each_pair's_order": {"agree": 1, "disagree": 0}, "mean_difference": -11.5, "mean_absolute_difference_as_percent_of_the_mean_size": 41.3, "mean_absolute_difference_in_changes_between_members_as_percent_of_their_mean_size": 595.7}, "r²SCAN-D4 against ωB97M-V": {"on_each_member's_sign": {"agree": 2, "disagree": 0}, "on_each_pair's_order": {"agree": 1, "disagree": 0}, "mean_difference": -3.45, "mean_absolute_difference_as_percent_of_the_mean_size": 68.8, "mean_absolute_difference_in_changes_between_members_as_percent_of_their_mean_size": 993.5}}}]}